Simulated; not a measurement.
{"formula": "BaAu2GeS4", "space_group": "C222_1", "property": "elastic stiffness", "method": {"name": "r²SCAN, from the stresses under strains of about 1% with the atoms relaxed, at 0 K", "program": "dft", "known_error": "In our tests of r²SCAN on semiconductors and insulators without moments, the bulk modulus was typically 6% from the measured one (167 crystals), and the shear modulus 4%, mostly too high (57)."}, "notes": ["The constants are the independent ones, in Voigt's notation, with x along a and y in the plane of a and b.", "The first three moduli are a polycrystal's, as Hill's means of Reuss's and Voigt's bounds, and they give the sound speeds and the Debye temperature. The hydrostatic bulk modulus is a single crystal's, in the limit of zero pressure. The minimum conductivity is Cahill's estimate of what vibrations alone would carry in the same solid fully disordered, at high temperature, and isn't the crystal's.", "An elastically stable crystal can still have unstable vibrations.", "The values leave out spin–orbit coupling.", "The remaining notes are on the crystal's structure and ground state.", "The gap in r²SCAN is typically 20 to 30% too narrow, by our tests."], "values": {"bulk_modulus_GPa": 34.4, "shear_modulus_GPa": 13.7, "young_modulus_GPa": 36.3, "poisson_ratio": 0.32, "elastically_stable": true, "elastic_constants_GPa": {"C11": 91.5, "C12": 31.1, "C13": 29.0, "C22": 43.6, "C23": 21.7, "C33": 39.1, "C44": 8.7, "C55": 18.9, "C66": 15.2}, "density_g_per_cm3": 6.09, "hydrostatic_bulk_modulus_GPa": 31.3, "bulk_modulus_bounds_GPa": [31.3, 37.5], "shear_modulus_bounds_GPa": [12.7, 14.7], "universal_anisotropy_index": 0.98, "bulk_over_shear_modulus": 2.51, "young_moduli_along_x_y_z_GPa": [62.9, 28.3, 25.7], "linear_compressibilities_along_x_y_z_per_TPa": [0.74, 13.7, 17.4], "longitudinal_sound_speed_km_per_s": 2.94, "transverse_sound_speed_km_per_s": 1.5, "mean_sound_speed_km_per_s": 1.68, "debye_temperature_K": 171, "minimum_lattice_thermal_conductivity_W_per_m_K": 0.39}, "structure": {"cell": {"a": 6.471, "b": 11.122, "c": 11.096}, "sites": [["Ba", "4b", 0, 0.2272, 0.25], ["Au", "8c", 0.0207, 0.0925, 0.5932], ["Ge", "4a", 0.4791, 0, 0], ["S", "8c", 0.1806, 0.335, 1], ["S", "8c", 0.2167, 0.4903, 0.3324]], "relaxed_in": "r²SCAN", "starting_structure": "a guess, made by putting other elements into another crystal's structure, and relaxing or resizing it with learned potentials"}, "ground_state": {"method": "r²SCAN", "program": "dft", "energy_above_hull_meV_per_atom": 0, "magnetic_order": "none"}, "run_times": {"this_property": ["r²SCAN relaxation in a fixed cell for the elastic constants, 7 runs (16 atoms, 48 k-points): from 17 s (3 steps) to 31 s (5 steps) on 16 vCPUs (AMD EPYC), summing to 3.0 min."]}}